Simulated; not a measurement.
{"series": "Diffusion of Si along the Σ9 (114)[1-10] symmetric tilt boundary of metals", "what_changes": "the host", "about": "These values are gathered from the members' own records, and the series may have further members that aren't given here. A pair of members is compared in the methods that have both. The methods disagree on it if two put it in opposite orders, each by more than any stated margin, and it's otherwise too close to tell if one is within that margin. Signs are counted likewise. A percentage is null where the mean size is within the margin. Agreement between methods doesn't show that they're right.", "quantities": [{"quantity": "activation energy in the easiest direction, in eV", "methods_and_checks": ["r²SCAN forms and saddles in the DFT code, from a learned potential's search, with the other methods as single points on those structures, scaled to their own lattices. They're at 0 K, with one defect in a small periodic cell. Each activation energy counts from the lowest state in its own cell, so a boundary that binds the mover can have a higher one than the crystal and still carry more. H, B, C, N and O were made to travel only as interstitials. This sort missed its lab check, of activation energies in metals. Differences between guests in one metal were off by 0.41 eV, or 148% of their measured size. Differences between metals' self-diffusion were off by 0.50 eV, or 54% of their measured size. Most guests' measurements are of the triple product, which includes segregation, and were compared with the route's top over the guest in the perfect crystal. The median of three of our higher-energy boundaries stood for a polycrystal. Each was taken in its easiest direction, though a real polycrystal needs the harder ones too."], "members": [{"member": "Al (fcc)", "note": "For Si as an interstitial, or on a site beside an interstitial Al atom, at the boundary: in this narrow cell it can travel through its periodic image, by a closed row of displaced atoms or by leaving a part of itself behind, which is no lone defect's route. Such forms, and the hops whose proposed paths do so, were set aside. For Si as an interstitial, or on a site beside an interstitial Al atom, at the boundary: its highest hop along [1-10] moves 4 atoms at once, by 8.6 Å in all, in a cell only 11.3 Å wide, so its barrier may depend on that width.", "r²SCAN": 0.81, "PBEsol": 0.71, "RPBE": 0.59}, {"member": "Cu (fcc)", "r²SCAN": 1.35, "PBEsol": 1.43, "RPBE": 1.14}, {"member": "Mo (bcc)", "r²SCAN": 2.13, "PBEsol": 2.08, "RPBE": 1.91}, {"member": "Rh (fcc)", "r²SCAN": 1.98, "PBEsol": 2.33, "RPBE": 1.82}, {"member": "W (bcc)", "r²SCAN": 2.11, "PBEsol": 2.07, "RPBE": 1.9}, {"member": "Ir (fcc)", "r²SCAN": 1.45, "PBEsol": 1.78, "RPBE": 1.38}], "agreement": {"margin": 0.05, "all methods": {"on_each_member's_sign": {"agree": 6, "disagree": 0}, "on_each_pair's_order": {"agree": 12, "disagree": 2, "too_close_to_tell": 1}}, "PBEsol against r²SCAN": {"on_each_member's_sign": {"agree": 6, "disagree": 0}, "on_each_pair's_order": {"agree": 12, "disagree": 2, "too_close_to_tell": 1}, "mean_difference": 0.095, "mean_absolute_difference_as_percent_of_the_mean_size": 9.7, "mean_absolute_difference_in_changes_between_members_as_percent_of_their_mean_size": 37.3}, "RPBE against r²SCAN": {"on_each_member's_sign": {"agree": 6, "disagree": 0}, "on_each_pair's_order": {"agree": 14, "disagree": 0, "too_close_to_tell": 1}, "mean_difference": -0.182, "mean_absolute_difference_as_percent_of_the_mean_size": 11.1, "mean_absolute_difference_in_changes_between_members_as_percent_of_their_mean_size": 9.9}}}, {"quantity": "segregation energy of the lowest state, in eV (negative where it's bound)", "methods_and_checks": ["r²SCAN forms and saddles in the DFT code, from a learned potential's search, with the other methods as single points on those structures, scaled to their own lattices. They're at 0 K, with one defect in a small periodic cell. Each activation energy counts from the lowest state in its own cell, so a boundary that binds the mover can have a higher one than the crystal and still carry more. H, B, C, N and O were made to travel only as interstitials. This sort missed its lab check, of activation energies in metals. Differences between guests in one metal were off by 0.41 eV, or 148% of their measured size. Differences between metals' self-diffusion were off by 0.50 eV, or 54% of their measured size. Most guests' measurements are of the triple product, which includes segregation, and were compared with the route's top over the guest in the perfect crystal. The median of three of our higher-energy boundaries stood for a polycrystal. Each was taken in its easiest direction, though a real polycrystal needs the harder ones too."], "members": [{"member": "Al (fcc)", "note": "For Si as an interstitial, or on a site beside an interstitial Al atom, at the boundary: in this narrow cell it can travel through its periodic image, by a closed row of displaced atoms or by leaving a part of itself behind, which is no lone defect's route. Such forms, and the hops whose proposed paths do so, were set aside. For Si as an interstitial, or on a site beside an interstitial Al atom, at the boundary: its highest hop along [1-10] moves 4 atoms at once, by 8.6 Å in all, in a cell only 11.3 Å wide, so its barrier may depend on that width.", "r²SCAN": -0.2, "PBEsol": -0.13, "RPBE": -0.13}, {"member": "Cu (fcc)", "r²SCAN": -0.11, "PBEsol": -0.13, "RPBE": -0.11}, {"member": "Mo (bcc)", "r²SCAN": -1.31, "PBEsol": -1.2, "RPBE": -1.18}, {"member": "Rh (fcc)", "r²SCAN": -0.41, "PBEsol": -0.42, "RPBE": -0.4}, {"member": "W (bcc)", "r²SCAN": -1.72, "PBEsol": -1.56, "RPBE": -1.53}, {"member": "Ir (fcc)", "r²SCAN": -0.88, "PBEsol": -0.9, "RPBE": -0.86}], "agreement": {"margin": 0.05, "all methods": {"on_each_member's_sign": {"agree": 6, "disagree": 0}, "on_each_pair's_order": {"agree": 14, "disagree": 0, "too_close_to_tell": 1}}, "PBEsol against r²SCAN": {"on_each_member's_sign": {"agree": 6, "disagree": 0}, "on_each_pair's_order": {"agree": 14, "disagree": 0, "too_close_to_tell": 1}, "mean_difference": 0.0483, "mean_absolute_difference_as_percent_of_the_mean_size": 8.4, "mean_absolute_difference_in_changes_between_members_as_percent_of_their_mean_size": 11.6}, "RPBE against r²SCAN": {"on_each_member's_sign": {"agree": 6, "disagree": 0}, "on_each_pair's_order": {"agree": 14, "disagree": 0, "too_close_to_tell": 1}, "mean_difference": 0.07, "mean_absolute_difference_as_percent_of_the_mean_size": 9.1, "mean_absolute_difference_in_changes_between_members_as_percent_of_their_mean_size": 11.5}}}, {"quantity": "activation energy in the easiest direction less the perfect crystal's, in eV", "methods_and_checks": ["r²SCAN forms and saddles in the DFT code, from a learned potential's search, with the other methods as single points on those structures, scaled to their own lattices. They're at 0 K, with one defect in a small periodic cell. Each activation energy counts from the lowest state in its own cell, so a boundary that binds the mover can have a higher one than the crystal and still carry more. H, B, C, N and O were made to travel only as interstitials. This sort missed its lab check, of activation energies in metals. Differences between guests in one metal were off by 0.41 eV, or 148% of their measured size. Differences between metals' self-diffusion were off by 0.50 eV, or 54% of their measured size. Most guests' measurements are of the triple product, which includes segregation, and were compared with the route's top over the guest in the perfect crystal. The median of three of our higher-energy boundaries stood for a polycrystal. Each was taken in its easiest direction, though a real polycrystal needs the harder ones too."], "members": [{"member": "Al (fcc)", "note": "For Si as an interstitial, or on a site beside an interstitial Al atom, at the boundary: in this narrow cell it can travel through its periodic image, by a closed row of displaced atoms or by leaving a part of itself behind, which is no lone defect's route. Such forms, and the hops whose proposed paths do so, were set aside. For Si as an interstitial, or on a site beside an interstitial Al atom, at the boundary: its highest hop along [1-10] moves 4 atoms at once, by 8.6 Å in all, in a cell only 11.3 Å wide, so its barrier may depend on that width.", "r²SCAN": -0.54, "PBEsol": -0.57, "RPBE": -0.52}, {"member": "Cu (fcc)", "r²SCAN": -0.47, "PBEsol": -0.43, "RPBE": -0.42}, {"member": "Mo (bcc)", "r²SCAN": -2.1, "PBEsol": -2.0, "RPBE": -1.87}, {"member": "Rh (fcc)", "r²SCAN": -0.88, "PBEsol": -0.91, "RPBE": -0.79}, {"member": "W (bcc)", "r²SCAN": -3.15, "PBEsol": -2.91, "RPBE": -2.78}, {"member": "Ir (fcc)", "r²SCAN": -1.76, "PBEsol": -1.82, "RPBE": -1.6}], "agreement": {"margin": 0.05, "all methods": {"on_each_member's_sign": {"agree": 6, "disagree": 0}, "on_each_pair's_order": {"agree": 15, "disagree": 0}}, "PBEsol against r²SCAN": {"on_each_member's_sign": {"agree": 6, "disagree": 0}, "on_each_pair's_order": {"agree": 15, "disagree": 0}, "mean_difference": 0.0433, "mean_absolute_difference_as_percent_of_the_mean_size": 5.6, "mean_absolute_difference_in_changes_between_members_as_percent_of_their_mean_size": 10.3}, "RPBE against r²SCAN": {"on_each_member's_sign": {"agree": 6, "disagree": 0}, "on_each_pair's_order": {"agree": 15, "disagree": 0}, "mean_difference": 0.153, "mean_absolute_difference_as_percent_of_the_mean_size": 10.3, "mean_absolute_difference_in_changes_between_members_as_percent_of_their_mean_size": 12.4}}}, {"quantity": "activation energy of that mover's dilute flux in the easiest direction less the perfect crystal's, in eV (with the segregation energy counted)", "methods_and_checks": ["r²SCAN forms and saddles in the DFT code, from a learned potential's search, with the other methods as single points on those structures, scaled to their own lattices. They're at 0 K, with one defect in a small periodic cell. Each activation energy counts from the lowest state in its own cell, so a boundary that binds the mover can have a higher one than the crystal and still carry more. H, B, C, N and O were made to travel only as interstitials. This sort missed its lab check, of activation energies in metals. Differences between guests in one metal were off by 0.41 eV, or 148% of their measured size. Differences between metals' self-diffusion were off by 0.50 eV, or 54% of their measured size. Most guests' measurements are of the triple product, which includes segregation, and were compared with the route's top over the guest in the perfect crystal. The median of three of our higher-energy boundaries stood for a polycrystal. Each was taken in its easiest direction, though a real polycrystal needs the harder ones too."], "members": [{"member": "Al (fcc)", "note": "For Si as an interstitial, or on a site beside an interstitial Al atom, at the boundary: in this narrow cell it can travel through its periodic image, by a closed row of displaced atoms or by leaving a part of itself behind, which is no lone defect's route. Such forms, and the hops whose proposed paths do so, were set aside. For Si as an interstitial, or on a site beside an interstitial Al atom, at the boundary: its highest hop along [1-10] moves 4 atoms at once, by 8.6 Å in all, in a cell only 11.3 Å wide, so its barrier may depend on that width.", "r²SCAN": -0.74, "PBEsol": -0.7, "RPBE": -0.65}, {"member": "Cu (fcc)", "r²SCAN": -0.58, "PBEsol": -0.56, "RPBE": -0.53}, {"member": "Mo (bcc)", "r²SCAN": -3.42, "PBEsol": -3.2, "RPBE": -3.05}, {"member": "Rh (fcc)", "r²SCAN": -1.28, "PBEsol": -1.33, "RPBE": -1.19}, {"member": "W (bcc)", "r²SCAN": -4.86, "PBEsol": -4.47, "RPBE": -4.31}, {"member": "Ir (fcc)", "r²SCAN": -2.64, "PBEsol": -2.72, "RPBE": -2.46}], "agreement": {"margin": 0.05, "all methods": {"on_each_member's_sign": {"agree": 6, "disagree": 0}, "on_each_pair's_order": {"agree": 15, "disagree": 0}}, "PBEsol against r²SCAN": {"on_each_member's_sign": {"agree": 6, "disagree": 0}, "on_each_pair's_order": {"agree": 15, "disagree": 0}, "mean_difference": 0.09, "mean_absolute_difference_as_percent_of_the_mean_size": 5.9, "mean_absolute_difference_in_changes_between_members_as_percent_of_their_mean_size": 10.3}, "RPBE against r²SCAN": {"on_each_member's_sign": {"agree": 6, "disagree": 0}, "on_each_pair's_order": {"agree": 15, "disagree": 0}, "mean_difference": 0.222, "mean_absolute_difference_as_percent_of_the_mean_size": 9.8, "mean_absolute_difference_in_changes_between_members_as_percent_of_their_mean_size": 11.1}}}]}